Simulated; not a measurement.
{"title": "Diffusion of Ta through CoSi₂, as an interstitial", "series": ["Guests in CoSi₂, between the sites", "Ta in silicides, between the sites"], "method": "Plane-wave PAW DFT in our DFT code, in a neutral periodic cell of the ideal crystal, of fixed size, at 0 K, with no zero-point energy or spin–orbit coupling. The learned potential PET-OMat-S 1.0 proposed starting structures, and gives none of the values. r²SCAN relaxed them with quicker settings: a 2×2×2 k-mesh, a smearing of 0.2 eV, coarser grids, larger cores for a host's late metals, and plane waves that fade out around 390 eV. r²SCAN's energies are single points at those structures, on a 5×5×5 mesh (interpolated from a coarser one) with that cutoff at 510 eV and a search for lower electronic and magnetic states, and are extrapolated from a smearing of 0.1 eV to none. PBEsol, RPBE and optB86b-vdW gave single points on the coarse mesh, with spin only where r²SCAN has moments and with those structures stretched to each one's own lattice, and take r²SCAN's correction for the mesh. Tantalum has 13 valence electrons.", "search": "The potential found 20 forms and tried 96 paths between them. r²SCAN then made 20 relaxations, screened the saddles that could matter by single points, and made 4 climbing-image elastic bands, from bent starts. No saddle's vibrations were calculated. The search lets the guest push out a host atom that stays near, but adds no other defect to the ideal crystal. This is diffusion through the perfect lattice, while in a real film grain boundaries are often much faster.", "definitions": "The migration barrier is the highest saddle of the lowest path found on which the guest can travel without end, over the defect's lowest form. The highest saddle over the guest's own element is the solution energy plus the barrier. The guest comes from body-centred cubic Ta. A relaxation volume is by how much the defect would swell a free crystal, and directions are on the conventional cell's three axes.", "known_errors": "Interstitials' barriers in compounds haven't been checked against measurements. In tests, a final mesh 1.6 times as dense moved 9 barriers by 0.01 eV on average (0.4% of their size, and 0.03 eV at most), and 21 vacancies' formation energies by 0.03 eV on average (1.4% of their size, and 0.13 eV at most). Cells of twice the size moved 14 barriers by 0.09 eV on average (3.0% of their size, and 0.39 eV at most), and 12 vacancies' formation energies by 0.07 eV on average (2.3% of their size, and 0.29 eV at most). VASP in our DFT code's place moved 7 barriers by 0.01 eV on average (0.3% of their size, and 0.02 eV at most), and 4 vacancies' formation energies by 0.01 eV on average (0.3% of their size, and 0.02 eV at most). The search can miss a lower path or form. Of 53 routes that a test searched again, twice as hard and with other potentials, 4 ended with a saddle or a resting form over 0.1 eV lower, and 2 with one that much higher, by up to 23% of the barrier. ", "host": {"name": "CoSi₂", "structure": "fluorite", "space_group": "Fm-3m (225)", "r²SCAN lattice constants, Å": [5.316, 5.316, 5.316], "r²SCAN bulk modulus, GPa": 197, "supercell": "192 sites, at least 15.04 Å from their images", "formation energy, eV per atom": {"r²SCAN": -0.41, "PBEsol": -0.58, "RPBE": -0.41, "optB86b-vdW": -0.45}, "r²SCAN mean Bader charges, e": {"Co": -1.16, "Si": 0.58}, "r²SCAN chemical potentials, in eV from the pure elements'": {"Co-rich": {"Co": 0.0, "Si": -0.62}, "Si-rich": {"Co": -1.23, "Si": 0.0}}}, "values": {"migration barrier, eV": {"r²SCAN": 3.06, "PBEsol": 2.85, "RPBE": 2.8, "optB86b-vdW": 2.86}, "solution energy, eV": {"r²SCAN": 0.23, "PBEsol": 0.26, "RPBE": 0.24, "optB86b-vdW": 0.36}, "highest saddle over the guest's own element, eV": {"r²SCAN": 3.29, "PBEsol": 3.12, "RPBE": 3.04, "optB86b-vdW": 3.22}, "directions": "That barrier is for travel in all three dimensions.", "agreement": "r²SCAN, PBEsol, RPBE and optB86b-vdW put the migration barrier from 2.80 to 3.06 eV, a spread of 8% of r²SCAN's value."}, "rates": {"about": "Each is log₁₀ of a rate in s⁻¹, as ν exp(−E/kT) with that functional's energy. ν is 2.7 THz, the frequency in a sine-shaped well of the limiting hop's r²SCAN height, length and mass. That leaves out the entropy and the number of equivalent hops, which can add two or more decades, and an error of 0.1 eV is 0.75 decades at 400 °C.", "one interstitial's passages over the highest saddle": {"100 °C": {"r²SCAN": -28.9, "PBEsol": -26.1, "RPBE": -25.4, "optB86b-vdW": -26.2}, "400 °C": {"r²SCAN": -10.5, "PBEsol": -8.9, "RPBE": -8.5, "optB86b-vdW": -9.0}, "800 °C": {"r²SCAN": -1.9, "PBEsol": -1.0, "RPBE": -0.7, "optB86b-vdW": -1.0}}}, "the lowest form, in r²SCAN": {"form": "The guest lies off the sites, 2.3 Å from the nearest.", "guest's nearest atoms' distances, Å": {"Si": [2.52, 2.52, 2.52, 2.52, 2.52, 2.52, 2.52, 2.52], "Co": [2.63, 2.63, 2.63, 2.63, 2.63, 2.63]}, "guest's Bader charge, e": 1.1, "guest's Bader volume, Å³": 11.3, "guest's moment, μB": 0.0, "relaxation volume, Å³": 17.2, "atoms around the guest (x y z from it, Å)": "Si -1.45 1.46 1.46; Si -1.46 -1.46 1.45; Si 1.45 -1.46 -1.45; Si 1.46 -1.45 1.46; Si 1.46 1.46 -1.45; Si -1.46 1.45 -1.46; Si 1.45 1.45 1.45; Si -1.45 -1.45 -1.45; Co 0.00 2.63 0.00; Co 0.00 0.00 -2.63; Co -2.63 0.00 0.00; Co 0.00 0.00 2.63; Co 2.63 0.00 0.00; Co 0.00 -2.63 0.00"}, "the highest saddle, in r²SCAN": {"on a hop in which": "the guest moves 1.89 Å", "guest's nearest atoms' distances, Å": {"Si": [2.39, 2.39, 2.4, 2.4, 3.05, 3.05, 3.07, 3.07], "Co": [2.82, 2.85, 2.85, 2.85, 3.0]}, "guest's Bader charge, e": 0.88, "guest's Bader volume, Å³": 14.4, "guest's moment, μB": 0.0, "relaxation volume, Å³": 16.7, "atoms around the guest (x y z from it, Å)": "Si 1.69 0.20 -1.68; Si -1.69 0.20 -1.68; Si -1.72 0.10 1.67; Si 1.73 0.10 1.67; Co 0.00 -0.98 -2.65; Co -2.66 -1.01 -0.02; Co 2.66 -1.01 -0.02; Co 0.00 -0.99 2.67; Co 0.00 1.56 2.56; Si -1.34 -2.38 -1.35; Si 1.34 -2.38 -1.35; Si -1.36 -2.40 1.35; Si 1.36 -2.40 1.35; Si -1.31 2.70 -1.31; Si 1.32 2.70 -1.31; Si -1.42 2.89 1.33; Si 1.43 2.89 1.33"}, "path": {"about": "Energies here are r²SCAN's with the quicker settings, over form A, which is the lowest with the final ones. These hops can be repeated without end, and each round advances the guest by 2.66 Å along [0 1 0] on average.", "forms": {"A": {"energy, eV": 0.0, "form": "The guest lies off the sites, 2.3 Å from the nearest."}, "B": {"energy, eV": 1.98, "form": "The guest lies off the sites, 2.28 Å from the nearest. Empty or shared site: Co (2.7 Å from the guest). An atom of Co (3.7 Å from the guest) lies off the sites, 2.34 Å from an atom of Si."}, "C": {"energy, eV": 2.23, "form": "The guest lies off the sites, 0.78 Å from the nearest. Empty or shared site: Co (0.8 Å from the guest). An atom of Co (2.8 Å from the guest) lies off the sites, 2.38 Å from an atom of Si."}}, "hops": [{"from": "A", "to": "B", "in which": "an atom of Co moves 2.58 Å", "top, eV": 2.71}, {"from": "B", "to": "C", "in which": "the guest moves 1.89 Å", "top, eV": 2.98}, {"from": "C", "to": "C", "in which": "the guest moves 1.1 Å", "top, eV": 2.43}, {"from": "C", "to": "B", "in which": "the guest moves 1.89 Å", "top, eV": 2.98}, {"from": "B", "to": "A", "in which": "an atom of Co moves 2.58 Å", "top, eV": 2.71}]}, "run_times": ["r²SCAN relaxation of the perfect supercell, in our DFT code (192 atoms): 121 s on 16 vCPUs (AMD EPYC).", "r²SCAN single points at the full cutoff, on the fine mesh with a search for lower electronic states, and on the coarse mesh, in our DFT code, 4 runs (192 to 193 atoms): 710 to 1,298 s each on 32 vCPUs (AMD EPYC).", "single points in PBEsol, RPBE, optB86b-vdW, in our DFT code (192 atoms): 211 s on 8 vCPUs (AMD EPYC).", "relaxations of a reference crystal or molecule in each functional, in our DFT code, 8 runs (1 to 8 atoms): 5 to 29 s each on 8 vCPUs (AMD EPYC).", "a search for forms and paths with the learned potential PET-OMat-S 1.0, which only proposes structures (193 atoms): 1,917 s on 8 vCPUs (Intel Xeon).", "a stretch of the search for the lowest path, which is many r²SCAN relaxations and elastic bands, in our DFT code, 5 runs (193 atoms): 2,271 to 5,129 s each on 16 vCPUs (AMD EPYC).", "single points in PBEsol, RPBE, optB86b-vdW, in our DFT code (193 atoms): 1,872 s on 16 vCPUs (AMD EPYC)."]}